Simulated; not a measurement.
{"material": "P6₃/mmc CuS(0001) on I4/mmm Bi₂O₂Se(101)", "family": "metals on semiconductors and insulators", "design": {"substrate": "Bi2O2Se", "film": "CuS", "fit": 1}, "method": "One abrupt interface between two stoichiometric slabs in vacuum, at 0 K, with the film strained to the substrate. Indices are on the axes of each space group's standard setting. Each crystal was relaxed beforehand in r²SCAN+rVV10 in VASP. The learned potential PET-MAD ranked its faces and endings, and with D3 chose the arrangement, and but for magnetic metals and some other magnets set the film's thinning and inner displacements and each slab's far face, which DFT holds as they are. r²SCAN+rVV10 in our DFT code (PAW, 480 eV, dipole correction) relaxed up to 6 Å on each side of the interface, and the same atoms of each slab alone, for up to three pairs of endings. The values are those of the pair whose joined cell has the lowest energy in that DFT, once their unlike far faces are allowed for. The joined cells have the same atoms, and what one far face costs more than another is taken from single points of the same method, on slabs as wide as one repeat of the ending, which have those far faces, as the potential relaxed them, under the same top. Band edges are those of the unstrained bulk crystals in HSE06, plus any spin–orbit shift, lined up by the atoms' potentials in each slab's middle, and followed to the interface along any field there. The spin–orbit shifts of Bi₂O₂Se are HSE06's own, on that build. They're how far the whole zone's edges move, against the mean potential, when the coupling is turned on.", "check_against_measurements": {"summary": "The barriers were compared with published measurements on 249 pairs, whatever face was measured and with a pair's two barriers related by its measured gap, and were 0.45 eV off for electrons and 0.53 for holes (root mean square), with the largest misses on wide gaps. Their differences between two substrates under one metal beat predicting none, though for electrons only narrowly without the gaps of over 5 eV, but those between two metals on one substrate didn't: they were 0.44 eV off against 0.38, though 70% of those measured at 0.2 eV or more had the right sign. The works were compared with those of 62 pairs, mostly from liquid drops on ceramics or glass and then raised by 28% (the median by which the solid metals' calculated surface energies exceed their liquids' measured surface tensions), and were 0.76 J/m² too high on average, most of all on nitrides, SiC and diamond, and their differences were worse than predicting none (1.04 against 0.54 J/m²). The dipole is unchecked. Where two metals' barriers were calculated to differ by 0.65 eV or more, the measured difference was typically a third of that, so a ranking of metals is the calculation's, and may not hold in real contacts. The 25 electron barriers that were calculated at 0.6 eV or less, with 1.5 eV or more for holes, were 0.5 eV too low on average. About a fifth of the library was added after this comparison: most of its magnets, ordered alloys and semimetals, every crystal of over 24 atoms, and those with Pr, Nd or a noble gas. Eleven electron barriers with those metals, seven of them Cr's, were then 0.77 eV off, or 0.43 without Cr on BN, which was 2.2 eV too low. Three more were stopped unfinished.", "properties": {"electron barrier": {"bar": "missed, with an error in a change of substrate of 0.63 eV, against a bar of 0.40 and 1.31 for predicting no change", "least_change_taken_as_resolved": "0.65 eV"}, "hole barrier": {"bar": "missed, with an error in a change of substrate of 0.80 eV, against a bar of 0.40 and 1.71 for predicting no change", "least_change_taken_as_resolved": "0.8 eV"}}, "failed": {"a barrier's change between two metals on one substrate": "an error of 0.44 eV, against a bar of 0.40 and 0.38 for predicting no change", "work of separation": "an error in a change of 1.04 J/m², against a bar of 0.45 and 0.54 for predicting no change"}}, "known_limit": "Against measurements of liquid metals on crystals with a gap, this method's works of separation did worse than predicting no change. They are those of ideal, clean faces, and can be many times the measured ones, above all on diamond, SiC and nitrides. Our DFT code often warns that a k-mesh, which is shifted off Γ, lacks the crystal's symmetry. For 107 bulk crystals with that warning, the HSE06 gaps were within 0.1 eV of VASP's. Its effect on the slabs is untested.", "warnings": ["Nothing tests how far the two crystals would react in time, or whether this interface could be grown. Other faces, endings or oxygen contents can give very different values."], "caution": "Some of these results are doubtful; see the notes after them.", "substrate": {"formula": "Bi2O2Se", "space_group": "I4/mmm", "lattice_lengths_A": [3.884, 3.884, 12.224], "face": "(101)", "cells_in_the_ending": 1, "outer_planes_before_relaxing": "Bi, O at 0.4 Å, Se at 1.3 Å, O at 2.2 Å", "on_the_relaxed_bare_face": "each element's outermost atom lies at a depth of 0.0 Å for Bi, 0.2 Å for O and 1.1 Å for Se", "hse06_gap_eV": 0.86, "r2scan_rvv10_gap_without_spin_orbit_coupling_eV": 0.85, "spin_orbit_coupling_included": true, "bare_ionisation_energy_eV": 4.83, "bare_electron_affinity_eV": 3.98}, "film": {"formula": "CuS", "space_group": "P6_3/mmc", "lattice_lengths_A": [3.755, 3.755, 16.253], "face": "(0001)", "cells_in_the_ending": 1, "outer_planes_before_relaxing": "CuS, Cu at 2.3 Å", "on_the_relaxed_bare_face": "each element's outermost atom lies at a depth of 0.0 Å for S and 0.0 Å for Cu", "note": "The lattice lengths are the unstrained crystal's, and the bare levels the strained film's.", "bare_work_function_eV": 5.69}, "fit": "4 cells of CuS(0001) on 2 of Bi₂O₂Se(101), with [11-20] along [010], in 49.8 Å² and 108 atoms; the film is strained by +3.5% and −1.4% in the plane and −0.4% along its normal", "values": {"electron_barrier_eV": 0.55, "hole_barrier_eV": 0.31, "work_of_separation_J_per_m2": 0.51, "shortest_distance_across_A": 2.01, "interface_dipole_eV": 1.16}, "standard_errors": {"electron_barrier_eV": 0.2, "hole_barrier_eV": 0.2, "interface_dipole_eV": 0.2}, "definitions": {"electron_barrier_eV": "The substrate's conduction edge less the Fermi level.", "hole_barrier_eV": "The Fermi level less the substrate's valence edge.", "work_of_separation_J_per_m2": "The energy to part the interface into two relaxed slabs, with the film still strained.", "shortest_distance_across_A": "The shortest distance between an atom of the substrate and one of the film.", "interface_dipole_eV": "How far joining raises the film's levels against the substrate's, from where a common vacuum level puts them.", "standard_errors": "Rough allowances for tied endings, a field in a slab, charge in r²SCAN's bands or a semimetal's gap on the k-mesh. They aren't statistical, and leave out the method's own error."}, "search": ["the learned potential PET-MAD, with D3's dispersion, relaxed 32 placings of 2 pairs of endings, and has a work of separation of 0.63 J/m² for this one", "Bi₂O₂Se ends, before relaxing and in one cell of its face, in Bi, O at 0.4 Å, Se at 1.3 Å, O at 2.2 Å", "CuS ends, before relaxing and in one cell of its face, in CuS, Cu at 2.3 Å"], "other_endings": null, "bonding": "shortest distance across 2.01 Å (Cu–O, the film's atom first); contacts within 1.17 times their covalent radii and 0.7 Å of both atoms' shortest: Cu–O 2.0 per nm² at 2.01 Å, Cu–Bi 2.0 per nm² at 2.98 Å", "structure": {"cell_A": [[3.884, 0.0, 0.0], [0.0, 12.826, 0.0], [0.0, 0.0, 50.4]], "symbols": "Bi O Se O Bi Bi O Se O Bi Bi O Se O Bi Bi O Se O Bi Bi O Se O Bi Bi O Se O Bi Bi O Se O Bi Bi O Se O Bi Bi O Se O Bi Bi O Se O Bi Bi O Se O Bi Bi O Se O Bi Cu S S Cu Cu S Cu S S Cu Cu S Cu S S Cu Cu S Cu S S Cu Cu S Cu S S Cu Cu S Cu S S Cu Cu S Cu S S Cu Cu S Cu S S Cu Cu S", "substrate_atoms": 60, "positions_from_the_learned_potential_A": [[3.87, 1.36, 6.81], [1.94, 2.59, 6.98], [0.01, 5.84, 7.91], [3.88, 2.23, 8.79], [1.94, 3.43, 9.0], [3.88, 0.46, 10.38], [1.94, 1.75, 10.67], [3.88, 4.71, 11.59], [3.88, 1.2, 12.51], [1.94, 2.41, 12.89], [1.94, 5.83, 13.98], [1.94, 0.62, 14.36], [3.88, 3.53, 15.29], [3.88, 0.03, 16.21], [1.94, 1.23, 16.6], [1.94, 4.65, 17.68], [3.88, 5.85, 18.07], [3.88, 2.35, 18.99], [1.94, 5.27, 19.92], [1.94, 0.05, 20.3], [1.94, 3.48, 21.39], [3.88, 4.68, 21.77], [3.88, 1.18, 22.63], [1.94, 4.08, 23.63], [0.01, 5.35, 23.92], [1.94, 2.45, 25.45], [3.88, 3.66, 25.56], [3.88, 0.06, 26.37], [1.94, 3.32, 27.5], [3.88, 4.75, 27.52], [1.93, 7.77, 6.81], [3.88, 9.01, 6.98], [1.95, 12.25, 7.91], [1.94, 8.64, 8.79], [3.88, 9.84, 9.0], [1.94, 6.87, 10.38], [0.0, 8.17, 10.67], [1.94, 11.12, 11.59], [1.94, 7.62, 12.51], [3.88, 8.82, 12.89], [3.88, 12.24, 13.98], [3.88, 7.03, 14.36], [1.94, 9.94, 15.29], [1.94, 6.44, 16.21], [3.88, 7.64, 16.6], [3.88, 11.06, 17.68], [1.94, 12.27, 18.07], [1.94, 8.77, 18.99], [3.88, 11.68, 19.92], [3.88, 6.47, 20.3], [3.88, 9.89, 21.39], [1.94, 11.09, 21.77], [1.94, 7.57, 22.6], [3.88, 10.58, 23.58], [1.95, 11.86, 23.91], [0.0, 8.88, 25.17], [1.94, 10.06, 25.4], [1.94, 6.5, 26.25], [3.88, 9.66, 27.16], [1.94, 10.84, 27.48], [3.85, 3.52, 43.59], [3.85, 1.33, 43.42], [3.85, 1.27, 41.24], [1.91, 2.29, 40.57], [3.88, 3.31, 38.26], [1.94, 2.29, 38.26], [1.94, 2.27, 35.94], [3.88, 1.24, 35.26], [3.88, 1.24, 33.16], [3.88, 3.42, 32.45], [1.94, 2.44, 29.39], [3.88, 3.32, 30.21], [1.9, 6.73, 43.59], [1.9, 4.54, 43.42], [1.91, 4.48, 41.24], [3.85, 5.5, 40.57], [1.94, 6.51, 38.26], [3.88, 5.5, 38.26], [3.88, 5.47, 35.94], [1.94, 4.45, 35.26], [1.94, 4.44, 33.16], [1.93, 6.62, 32.43], [3.88, 5.56, 30.34], [1.94, 6.63, 30.16], [3.85, 9.93, 43.59], [3.85, 7.74, 43.42], [3.85, 7.69, 41.24], [1.91, 8.71, 40.57], [3.88, 9.72, 38.26], [1.94, 8.7, 38.26], [1.94, 8.68, 35.94], [3.88, 7.65, 35.26], [3.88, 7.66, 33.16], [3.88, 9.85, 32.48], [1.93, 8.85, 30.14], [3.88, 9.91, 30.23], [1.9, 0.32, 43.59], [1.9, 10.95, 43.42], [1.91, 10.89, 41.24], [3.85, 11.91, 40.57], [1.94, 0.1, 38.26], [3.88, 11.91, 38.26], [3.88, 11.89, 35.94], [1.94, 10.86, 35.26], [1.93, 10.88, 33.17], [1.94, 0.22, 32.41], [3.88, 12.13, 30.14], [1.93, 0.34, 30.14]], "relaxed_positions_A": [[3.87, 1.36, 6.81], [1.94, 2.59, 6.98], [0.01, 5.84, 7.91], [3.88, 2.23, 8.79], [1.94, 3.43, 9.0], [3.88, 0.46, 10.38], [1.94, 1.75, 10.67], [3.88, 4.71, 11.59], [3.88, 1.2, 12.51], [1.94, 2.41, 12.89], [1.94, 5.83, 13.98], [1.94, 0.62, 14.36], [3.88, 3.53, 15.29], [3.88, 0.03, 16.21], [1.94, 1.23, 16.6], [1.94, 4.65, 17.68], [3.88, 5.85, 18.07], [3.88, 2.35, 18.99], [1.94, 5.27, 19.92], [1.94, 0.05, 20.3], [1.94, 3.48, 21.39], [3.88, 4.68, 21.77], [3.88, 1.19, 22.69], [1.94, 4.1, 23.64], [0.0, 5.37, 23.89], [1.94, 2.48, 25.43], [3.88, 3.67, 25.59], [3.88, 0.07, 26.45], [1.94, 3.32, 27.53], [3.88, 4.77, 27.51], [1.93, 7.77, 6.81], [3.88, 9.01, 6.98], [1.95, 12.25, 7.91], [1.94, 8.64, 8.79], [3.88, 9.84, 9.0], [1.94, 6.87, 10.38], [0.0, 8.17, 10.67], [1.94, 11.12, 11.59], [1.94, 7.62, 12.51], [3.88, 8.82, 12.89], [3.88, 12.24, 13.98], [3.88, 7.03, 14.36], [1.94, 9.94, 15.29], [1.94, 6.44, 16.21], [3.88, 7.64, 16.6], [3.88, 11.06, 17.68], [1.94, 12.27, 18.07], [1.94, 8.77, 18.99], [3.88, 11.68, 19.92], [3.88, 6.47, 20.3], [3.88, 9.89, 21.39], [1.94, 11.09, 21.77], [1.94, 7.57, 22.63], [3.88, 10.59, 23.59], [1.94, 11.87, 23.89], [0.0, 8.91, 25.18], [1.94, 10.07, 25.42], [1.94, 6.49, 26.29], [3.88, 9.67, 27.19], [1.94, 10.86, 27.48], [3.84, 3.48, 43.65], [3.84, 1.29, 43.48], [3.85, 1.23, 41.3], [1.91, 2.25, 40.62], [3.88, 3.27, 38.32], [1.94, 2.25, 38.32], [1.94, 2.23, 36.0], [3.88, 1.2, 35.32], [3.88, 1.2, 33.21], [3.88, 3.37, 32.49], [1.94, 2.39, 29.32], [3.88, 3.29, 30.25], [1.9, 6.69, 43.65], [1.9, 4.5, 43.48], [1.91, 4.44, 41.3], [3.85, 5.46, 40.62], [1.94, 6.47, 38.32], [3.88, 5.46, 38.32], [3.88, 5.43, 36.0], [1.94, 4.41, 35.32], [1.94, 4.41, 33.22], [1.94, 6.6, 32.48], [3.88, 5.51, 30.4], [1.94, 6.61, 30.21], [3.84, 9.89, 43.65], [3.84, 7.7, 43.48], [3.85, 7.65, 41.3], [1.91, 8.67, 40.62], [3.88, 9.68, 38.32], [1.94, 8.66, 38.32], [1.94, 8.64, 36.0], [3.88, 7.61, 35.32], [3.88, 7.63, 33.22], [3.88, 9.82, 32.51], [1.94, 8.82, 30.21], [3.88, 9.9, 30.26], [1.9, 0.27, 43.65], [1.9, 10.91, 43.48], [1.91, 10.85, 41.3], [3.85, 11.87, 40.62], [1.94, 0.06, 38.32], [3.88, 11.87, 38.32], [3.88, 11.85, 36.0], [1.94, 10.82, 35.32], [1.94, 10.83, 33.23], [1.94, 0.18, 32.46], [3.88, 12.13, 30.22], [1.94, 0.34, 30.2]], "largest_force_eV_per_A": 0.024}, "notes_on_the_results": {"warnings": ["The Fermi level has reached r²SCAN's own valence band, whose carriers hold it back, so the barriers are less sure. The edges are read just behind the relaxed atoms.", "The comparison with measurements ranked the pairs of endings by their works of separation less the learned potential's costs of cutting their faces, and wasn't repeated with this ranking.", "The comparison with measurements had no search of the whole zone, and took every spin–orbit shift from r²SCAN, so it doesn't test how the edges of Bi₂O₂Se are found here."], "why_null": "Values of other_endings that aren't known to be sound are left out."}, "run_times": ["structure search with the learned potential PET-MAD and D3 (108 atoms): 126 s on 16 vCPUs (Intel Xeon).", "r²SCAN+rVV10 potentials and edges of a bulk crystal in our DFT code (5 atoms): 5 s on 16 vCPUs (AMD EPYC).", "HSE06 band edges of a bulk crystal in our DFT code (5 atoms): 6 s on 16 vCPUs (AMD EPYC).", "r²SCAN+rVV10 relaxation of a slab in our DFT code, 5 runs (48 to 108 atoms): 33 to 354 s each on 16 vCPUs (AMD EPYC).", "r²SCAN+rVV10 single point of a slab in our DFT code, 5 runs (48 to 108 atoms): 41 to 571 s each on 16 vCPUs (AMD EPYC, Intel Xeon).", "r²SCAN+rVV10 single points of two or three slabs that differ in their far faces, for the ranking, in our DFT code (12 to 24 atoms): 210 s on 16 vCPUs (Intel Xeon).", "HSE06 band edges of Bi₂O₂Se, at listed points and over the zone, in our DFT code (5 atoms): 14 s on 16 vCPUs (AMD EPYC).", "HSE06 band edges of Bi₂O₂Se over the zone, without and with spin–orbit coupling, each started from r²SCAN, in our DFT code (5 atoms): 34 s on 16 vCPUs (Intel Xeon)."]}